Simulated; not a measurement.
{"subject": "Diffusion of Cu in place of Ta, with one Ta vacancy, along the (10-12) twin boundary of TaN (WC type)", "series": ["Vacancies, alone or with a guest, diffusing along the (10-12) twin boundary of TaN (WC type), in which the moving element changes", "Diffusion of Cu in place of Ta, with one Ta vacancy, along grain boundaries of TaN (WC type), in which the boundary changes"], "method": "Plane-wave PAW r²SCAN, at a cutoff of 510 eV, with no spin–orbit coupling, zero-point energy, tunnelling or entropy. The periodic cell has 176 sites and one defect, 8.3 Å from its images. Its size is fixed, as are the atoms at its second boundary, 14.3 Å away. The perfect crystal's cell has 128 sites, and meshes that are about as dense. The perfect crystal's lowest form was also relaxed in r²SCAN in a cell of 432 sites. That changes its lowest energy by -0.12 eV in r²SCAN, and the segregation energies count from there. PBEsol and RPBE take r²SCAN's change. The perfect crystal's barriers are still the smaller cell's. A learned potential proposed the defect's forms and the hops between them, some of several atoms at once, within about 4.5 Å of the boundary. An optimiser of ours then relaxed on r²SCAN's forces the forms that might be lowest, and the forms and saddles of the lowest routes, aiming at 0.03 eV/Å, on 5 k-points and with a Gaussian smearing of 0.25 eV. Those runs had no spin. For some lesser hop it found only a path that stays under the route's top, and no saddle. Hops in which atoms pass from site to site in a ring round the cell were left out. Each relaxed hop was traced from end to end, in steps that move no atom by more than about 1 Å, so a short one may have no points but its ends and its top. No frequencies were calculated. Each energy is a single point on 29 k-points, with a search for lower electronic states, extrapolated from a smearing of 0.15 eV. There the program solves a few k-points and interpolates to the rest, and the search's trials take a coarser mesh. The other methods are such single points on r²SCAN's deciding structures, on 29 k-points, scaled to their own volume of TaN: PBEsol (480 eV, lengths × 0.9954) and RPBE (480 eV, lengths × 1.0098). Lengths, charges and moments are r²SCAN's. A route is a chain of hops that carries Cu on without end, at least partly along the named direction, and its migration barrier is its highest point over that defect's lowest form. A guest and its vacancy or extra atom travel together, within about half the cell's width, so routes on which they part are left out. Of the host's atoms only Ta was sent from site to site, so forms and routes with antisites weren't sought, though any that turned up count. They could raise or lower the barrier. Each migration barrier counts from the lowest state in its own cell, so where the boundary binds the mover it can have a higher one than the crystal and still carry more.", "known_errors": "In random cases without a gap, a second search, twice as hard and on another potential, changed the easiest direction's value by 0.03 eV on average (2% of the mean value), and by over 0.1 eV in 4 of 32, and the other direction's by 0.02 eV on average (1% of the mean value), and by over 0.1 eV in 3 of 32. In tests, mostly of metals' grain boundaries, a new search in a cell of about twice the area changed the easiest direction's value by 0.15 eV on average (8% of the mean value), and by over 0.1 eV in 7 of 12, and the other direction's by 0.13 eV on average (6% of the mean value), and by over 0.1 eV in 3 of 11. One ordered boundary or interface at 0 K isn't a real one, which is more disordered and has many routes. ", "lab_check": "Too few measurements could be compared to pass or fail our migration barriers in conducting compounds. The mean error of r²SCAN was 1.56 eV for 3 loosely measured activation energies of guests in films of TiN (205% of their size, with all of ours too high). Such measurements disagree widely, and a film may have open gaps between its grains.", "clean_boundary": {"method": "r²SCAN", "crystal": "WC type", "disorientation_deg": 82.25, "energy_J_m2": 1.331, "excess_volume_A": 0.49, "work_of_separation_J_m2": 5.27, "roomiest_hole_radius_A": 2.19, "roomiest_hole_radius_in_the_bulk_A": 1.84, "repeat_in_coincidence_cells": 1, "found_by": "A search of 13,492 trials on interatomic potentials, ranked by the learned PET-MAD, varied the grains' slide, the boundary's number of atoms and its repeat, at the crystal's composition. r²SCAN relaxed the lowest candidates, and this is the lowest of those that ended soundly, or the simplest that ties with it."}, "doubts": ["Some of these results are doubtful; see the notes after them."], "in_the_perfect_crystal": [{"defect": "Cu in place of Ta, with one Ta vacancy", "searched": {"PET-MAD": {"starts": 41, "forms": 13, "paths": 93}, "r²SCAN": {"forms": 5, "paths": 3, "further_tops_looked_at": 2}}, "forms": [{"form": "A", "Cu": {"neighbours_A": {"N": [2.28, 2.28, 2.31, 2.31, 2.35, 2.35]}, "next_atom_beyond_those_A": 2.77, "Voronoi_volume_A3": 11.8, "from_the_nearest_Ta_site_A": 0.07, "Bader_charge_e": 0.52}, "emptiest_Ta_site_before_it_was_emptied": {"neighbours_A": {"N": [2.23, 2.23, 2.23, 2.23, 2.23, 2.23]}, "next_atom_beyond_those_A": 2.88, "Voronoi_volume_A3": 10.8}, "nearest_atom_to_that_site_now_A": 2.31, "Cu_to_that_A": 2.99, "over_the_lowest_form_eV": {"r²SCAN": 0.0}}], "main_hops": [{"hop": 1, "between_forms": ["A", "A"], "atoms_that_move_A": [["Cu", 3.04]], "Cu_at_the_top": {"neighbours_A": {"N": [1.89, 1.89]}, "next_atom_beyond_those_A": 2.5, "Voronoi_volume_A3": 13.1, "Bader_charge_e": 0.61, "moment_muB": 0.0}, "top_over_its_two_ends_eV": {"r²SCAN": [1.05, 1.05]}, "top_over_the_lowest_form_eV": {"r²SCAN": 1.05}}, {"hop": 2, "between_forms": ["A", "A"], "atoms_that_move_A": [["Ta", 2.62]], "Ta_at_the_top": {"neighbours_A": {"N": [1.94, 1.94]}, "next_atom_beyond_those_A": 2.5, "Voronoi_volume_A3": 12.5, "Bader_charge_e": 2.08, "moment_muB": 0.0}, "top_over_its_two_ends_eV": {"r²SCAN": [2.97, 2.97]}, "top_over_the_lowest_form_eV": {"r²SCAN": 2.97}}], "lowest_route_in_any_direction": {"hops_in_a_repeat": 5, "repeat_A": 2.93, "highest_hop": 2, "migration_barrier_eV": {"r²SCAN": 2.97, "PBEsol": 3.12, "RPBE": 2.89}}}], "at_the_boundary": [{"defect": "Cu in place of Ta, with one Ta vacancy", "searched": {"PET-MAD": {"starts": 122, "forms": 140, "paths": 1682}, "r²SCAN": {"forms": 39, "paths": 29, "further_tops_looked_at": 27}}, "forms": [{"form": "A", "Cu": {"height_A": 0.73, "neighbours_A": {"N": [2.26, 2.26]}, "next_atom_beyond_those_A": 2.61, "Voronoi_volume_A3": 15.2, "from_the_nearest_Ta_site_A": 0.56, "Bader_charge_e": -0.03}, "emptiest_Ta_site_before_it_was_emptied": {"height_A": 1.01, "neighbours_A": {"N": [2.14, 2.14, 2.26, 2.27, 2.27]}, "next_atom_beyond_those_A": 2.94, "Voronoi_volume_A3": 13.3}, "nearest_atom_to_that_site_now_A": 2.18, "Cu_to_that_A": 5.37, "over_the_lowest_form_eV": {"r²SCAN": 0.0}}, {"form": "B", "Cu": {"height_A": 0.07, "neighbours_A": {"N": [2.05, 2.15, 2.15]}, "next_atom_beyond_those_A": 2.68, "Voronoi_volume_A3": 13.7, "from_the_nearest_Ta_site_A": 0.82, "Bader_charge_e": 0.22}, "emptiest_Ta_site_before_it_was_emptied": {"height_A": 3.63, "neighbours_A": {"N": [2.04, 2.22, 2.22, 2.23, 2.24, 2.24]}, "next_atom_beyond_those_A": 2.88, "Voronoi_volume_A3": 10.5}, "nearest_atom_to_that_site_now_A": 2.26, "Cu_to_that_A": 4.3, "over_the_lowest_form_eV": {"r²SCAN": 1.35}}, {"form": "C", "Cu": {"height_A": 3.69, "neighbours_A": {"N": [2.03, 2.16, 2.32, 2.35, 2.38, 2.42]}, "next_atom_beyond_those_A": 2.73, "Voronoi_volume_A3": 11.4, "from_the_nearest_Ta_site_A": 0.11, "Bader_charge_e": 0.61}, "emptiest_Ta_site_before_it_was_emptied": {"height_A": 4.86, "neighbours_A": {"N": [2.22, 2.22, 2.23, 2.23, 2.23, 2.26]}, "next_atom_beyond_those_A": 2.89, "Voronoi_volume_A3": 10.8}, "nearest_atom_to_that_site_now_A": 2.29, "Cu_to_that_A": 2.91, "over_the_lowest_form_eV": {"r²SCAN": 1.47}}, {"form": "D", "Cu": {"height_A": 0.2, "neighbours_A": {"N": [2.04, 2.2]}, "next_atom_beyond_those_A": 2.54, "Voronoi_volume_A3": 15.3, "from_the_nearest_Ta_site_A": 1.0, "Bader_charge_e": 0.05}, "emptiest_Ta_site_before_it_was_emptied": {"height_A": 2.33, "neighbours_A": {"N": [2.14, 2.14, 2.21, 2.25, 2.25]}, "next_atom_beyond_those_A": 2.89, "Voronoi_volume_A3": 12.2}, "nearest_atom_to_that_site_now_A": 2.13, "Cu_to_that_A": 2.47, "over_the_lowest_form_eV": {"r²SCAN": 1.51}}, {"form": "E", "Cu": {"height_A": 0.09, "neighbours_A": {"N": [1.95, 2.04]}, "next_atom_beyond_those_A": 2.77, "Voronoi_volume_A3": 14.6, "from_the_nearest_Ta_site_A": 1.54, "Bader_charge_e": 0.33}, "emptiest_Ta_site_before_it_was_emptied": {"height_A": 1.01, "neighbours_A": {"N": [2.14, 2.14, 2.26, 2.27, 2.27]}, "next_atom_beyond_those_A": 2.94, "Voronoi_volume_A3": 13.3}, "nearest_atom_to_that_site_now_A": 1.62, "Cu_to_that_A": 1.62, "host_atoms_well_off_their_sites": 1, "over_the_lowest_form_eV": {"r²SCAN": 2.3}}, {"form": "F", "Cu": {"height_A": 0.6, "neighbours_A": {"N": [1.87, 1.89]}, "next_atom_beyond_those_A": 2.63, "Voronoi_volume_A3": 13.6, "from_the_nearest_Ta_site_A": 0.79, "Bader_charge_e": 0.23}, "emptiest_Ta_site_before_it_was_emptied": {"height_A": 0.21, "neighbours_A": {"N": [2.04, 2.12, 2.12, 2.29, 2.29]}, "next_atom_beyond_those_A": 2.94, "Voronoi_volume_A3": 12.5}, "nearest_atom_to_that_site_now_A": 1.63, "Cu_to_that_A": 4.14, "host_atoms_well_off_their_sites": 2, "over_the_lowest_form_eV": {"r²SCAN": 3.03}}, {"form": "G", "Cu": {"height_A": 3.67, "neighbours_A": {"N": [1.91, 1.94]}, "next_atom_beyond_those_A": 2.26, "Voronoi_volume_A3": 10.1, "from_the_nearest_Ta_site_A": 0.59, "Bader_charge_e": 0.45}, "emptiest_Ta_site_before_it_was_emptied": {"height_A": 4.86, "neighbours_A": {"N": [2.22, 2.22, 2.23, 2.23, 2.23, 2.26]}, "next_atom_beyond_those_A": 2.89, "Voronoi_volume_A3": 10.8}, "nearest_atom_to_that_site_now_A": 1.61, "Cu_to_that_A": 3.38, "host_atoms_well_off_their_sites": 1, "over_the_lowest_form_eV": {"r²SCAN": 3.55}}], "main_hops": [{"hop": 1, "between_forms": ["C", "C"], "atoms_that_move_A": [["Cu", 2.79], ["Ta", 2.68]], "Cu_at_the_top": {"height_A": 4.99, "neighbours_A": {"N": [2.22, 2.25, 2.29, 2.36, 2.36, 2.5], "Ta": [2.75]}, "next_atom_beyond_those_A": 2.83, "Voronoi_volume_A3": 12.1, "Bader_charge_e": 0.48}, "top_over_its_two_ends_eV": {"r²SCAN": [1.71, 1.71]}, "top_over_the_lowest_form_eV": {"r²SCAN": 3.18}}, {"hop": 2, "between_forms": ["C", "G"], "atoms_that_move_A": [["Ta", 1.57]], "Ta_at_the_top": {"height_A": 4.59, "neighbours_A": {"N": [2.06, 2.08, 2.19, 2.2, 2.62, 2.67], "Cu": [2.46]}, "next_atom_beyond_those_A": 3.06, "Voronoi_volume_A3": 11.9, "Bader_charge_e": 2.21}, "top_over_its_two_ends_eV": {"r²SCAN": [2.22, 0.14]}, "top_over_the_lowest_form_eV": {"r²SCAN": 3.69}}, {"hop": 3, "between_forms": ["E", "F"], "atoms_that_move_A": [["Cu", 2.07], ["Ta", 1.51]], "Cu_at_the_top": {"height_A": 0.68, "neighbours_A": {"N": [1.88, 1.9]}, "next_atom_beyond_those_A": 2.56, "Voronoi_volume_A3": 13.8, "Bader_charge_e": 0.34}, "top_over_its_two_ends_eV": {"r²SCAN": [1.65, 0.92]}, "top_over_the_lowest_form_eV": {"r²SCAN": 3.95}}, {"hop": 4, "between_forms": ["B", "D"], "atoms_that_move_A": [["Ta", 2.87]], "Ta_at_the_top": {"height_A": 3.07, "neighbours_A": {"N": [1.95, 1.99]}, "next_atom_beyond_those_A": 2.23, "Voronoi_volume_A3": 11.9, "Bader_charge_e": 2.11, "moment_muB": 0.05}, "top_over_its_two_ends_eV": {"r²SCAN": [3.34, 3.19]}, "top_over_the_lowest_form_eV": {"r²SCAN": 4.7}}], "lowest_route_along_[1-210]": {"hops_in_a_repeat": 3, "repeat_A": {"[1-210]": 2.94, "[10-1-1]": 0.0}, "highest_hop": 2, "migration_barrier_eV": {"r²SCAN": 3.69, "PBEsol": 3.03, "RPBE": 3.37}}, "lowest_route_along_[10-1-1]": {"hops_in_a_repeat": 11, "repeat_A": {"[1-210]": 0.0, "[10-1-1]": 5.85}, "highest_hop": 4, "migration_barrier_eV": {"r²SCAN": 4.7, "PBEsol": 4.44, "RPBE": 4.33}}}], "result": {"in the perfect crystal": {"migration_barrier_eV": {"r²SCAN": 2.97, "PBEsol": 3.12, "RPBE": 2.89}}, "along [1-210]": {"migration_barrier_eV": {"r²SCAN": 3.69, "PBEsol": 3.03, "RPBE": 3.37}}, "along [10-1-1]": {"migration_barrier_eV": {"r²SCAN": 4.7, "PBEsol": 4.44, "RPBE": 4.33}}, "segregation_energy_eV_negative_if_bound": {"r²SCAN": -1.56, "RPBE": -1.25}, "easiest_top_over_the_lowest_state_in_the_perfect_crystal_eV": {"r²SCAN": 2.13, "PBEsol": 2.07, "RPBE": 2.12}, "easiest_direction_less_the_perfect_crystal_eV": {"r²SCAN": 0.72, "RPBE": 0.47}, "with_the_segregation_energy_counted": {"about": "That difference plus the segregation energy is the change in the activation energy of the flux that this defect carries, while it's dilute and in equilibrium with the perfect crystal. A strongly bound one soon fills its sites, and then gains less. Another defect may carry more.", "easiest_direction_less_the_perfect_crystal_eV": {"r²SCAN": -0.84, "PBEsol": -1.05, "RPBE": -0.78}, "agreement": "The methods agree on the sign. In r²SCAN, PBEsol and RPBE that flux has a lower activation energy along the boundary. They span 0.27 eV, or 26% of the largest."}, "log10_rates": {"about": "The common logarithm of (kT/h) exp(−E/kT), per second, with that migration barrier as E. The prefactor is assumed, and entropies and correlation are left out, so it may be off by a few powers of ten. It's for a defect that is already there.", "at_100_C": {"easiest direction": {"r²SCAN": -36.9, "PBEsol": -28.0, "RPBE": -32.6, "spread": 8.9}, "perfect crystal": {"r²SCAN": -27.2, "PBEsol": -29.2, "RPBE": -26.1, "spread": 3.1}}, "at_400_C": {"easiest direction": {"r²SCAN": -14.5, "PBEsol": -9.5, "RPBE": -12.1, "spread": 5.0}, "perfect crystal": {"r²SCAN": -9.1, "PBEsol": -10.2, "RPBE": -8.5, "spread": 1.7}}}}, "structures": {"of": "Cu in place of Ta, with one Ta vacancy, at the boundary, relaxed in r²SCAN", "cell_A": [[5.873, 5.8473, 0.0], [-5.873, 5.8473, 0.0], [0.0, 0.0, 28.5803]], "boundary_at_z_A": 14.29, "symbols": "N N N N N N N N N N N N Ta Ta Ta Ta Ta Ta Ta Ta Ta Ta Ta Ta N N N N N N N N N N N N N N N N N N N N N N N N N N N N N N N N N N N N N N N N N N N N N N N N N N N N N N N N N N N N N N N N N N N N N N N N N N N N Ta Ta Ta Ta Ta Ta Ta Ta Ta Ta Ta Ta Ta Ta Ta Ta Ta Ta Ta Ta Ta Ta Ta Ta Ta Ta Ta Ta Ta Ta Ta Ta Ta Ta Ta Ta Ta Ta Ta Ta Ta Ta Ta Ta Ta Ta Ta Ta Ta Ta Ta Ta Ta Ta Ta Ta Ta Ta Ta Ta Ta Ta Ta Ta Ta Ta Ta Ta Ta Ta Ta Ta Ta Ta Cu", "lowest_form_A": [[-2.94, 6.3, 0.2], [-2.94, 9.8, 1.61], [-1.47, 10.99, 26.83], [0.0, 0.46, 0.2], [-0.0, 3.95, 1.61], [1.47, 5.14, 26.83], [-0.0, 6.3, 0.2], [-0.0, 9.8, 1.61], [1.47, 10.99, 26.83], [2.94, 6.3, 0.2], [2.94, 9.8, 1.61], [4.4, 10.99, 26.83], [-1.47, 10.4, 0.21], [-2.94, 7.7, 1.79], [-1.47, 7.28, 27.57], [1.47, 4.55, 0.21], [0.0, 1.85, 1.79], [1.47, 1.44, 27.57], [1.47, 10.4, 0.21], [-0.0, 7.7, 1.79], [1.47, 7.28, 27.57], [4.4, 10.4, 0.21], [2.94, 7.7, 1.79], [4.4, 7.28, 27.57], [-1.47, 6.34, 2.82], [-2.94, 8.55, 4.01], [-1.47, 10.77, 5.24], [-2.93, 7.14, 6.5], [-1.47, 9.36, 7.75], [-2.92, 11.58, 9.02], [-1.47, 7.96, 10.26], [-2.99, 10.18, 11.48], [-1.47, 6.65, 12.56], [-2.98, 11.18, 14.46], [-2.94, 7.72, 15.88], [-1.47, 11.26, 17.05], [-2.93, 9.0, 18.28], [-1.47, 6.78, 19.52], [-2.94, 10.41, 20.77], [-1.47, 8.19, 22.04], [-2.94, 5.98, 23.29], [-1.47, 9.6, 24.54], [-2.94, 7.38, 25.83], [1.47, 0.49, 2.82], [0.0, 2.7, 4.01], [1.47, 4.93, 5.24], [-0.0, 1.29, 6.5], [1.47, 3.52, 7.75], [-0.01, 5.73, 9.02], [1.48, 2.11, 10.24], [0.08, 4.29, 11.48], [1.49, 0.77, 12.55], [0.06, 5.35, 14.51], [-0.02, 1.9, 15.87], [1.47, 5.34, 17.11], [-0.0, 3.16, 18.29], [1.47, 0.93, 19.52], [0.0, 4.56, 20.78], [1.47, 2.35, 22.04], [0.0, 0.13, 23.29], [1.47, 3.76, 24.54], [0.0, 1.54, 25.83], [1.47, 6.34, 2.82], [0.0, 8.55, 4.01], [1.47, 10.77, 5.24], [-0.0, 7.14, 6.5], [1.46, 9.36, 7.75], [-0.01, 11.58, 9.02], [1.46, 7.96, 10.24], [0.05, 10.18, 11.48], [1.45, 6.62, 12.55], [0.04, 11.18, 14.46], [-0.0, 7.72, 15.88], [1.46, 11.19, 17.11], [-0.0, 9.0, 18.28], [1.47, 6.77, 19.52], [-0.0, 10.41, 20.77], [1.47, 8.19, 22.04], [0.0, 5.98, 23.29], [1.47, 9.6, 24.54], [0.0, 7.38, 25.83], [4.4, 6.34, 2.82], [2.94, 8.55, 4.01], [4.4, 10.77, 5.24], [2.94, 7.14, 6.5], [4.4, 9.36, 7.74], [2.94, 11.58, 9.02], [4.4, 7.97, 10.24], [2.86, 10.14, 11.48], [4.4, 6.88, 12.62], [2.88, 11.2, 14.51], [2.95, 7.75, 15.87], [4.4, 11.24, 17.07], [2.94, 9.0, 18.29], [4.4, 6.78, 19.52], [2.94, 10.41, 20.78], [4.4, 8.19, 22.04], [2.94, 5.98, 23.29], [4.4, 9.6, 24.54], [2.94, 7.38, 25.83], [-1.47, 9.99, 3.15], [-2.94, 6.38, 4.39], [-1.47, 8.59, 5.67], [-2.94, 10.81, 6.92], [-1.47, 7.17, 8.19], [-2.93, 9.4, 9.43], [-1.47, 11.6, 10.75], [-2.93, 8.03, 11.96], [-1.47, 6.75, 14.5], [-2.98, 9.82, 16.06], [-1.47, 7.58, 17.41], [-2.93, 11.18, 18.66], [-1.47, 8.96, 19.93], [-2.94, 6.74, 21.19], [-1.47, 10.38, 22.44], [-2.94, 8.16, 23.71], [-1.47, 5.95, 24.95], [-2.94, 9.56, 26.24], [1.47, 4.14, 3.15], [0.0, 0.53, 4.39], [1.47, 2.75, 5.66], [0.0, 4.96, 6.92], [1.47, 1.33, 8.17], [0.0, 3.54, 9.42], [1.47, 5.75, 10.67], [0.08, 2.18, 11.92], [1.42, 4.42, 13.28], [1.46, 1.44, 14.47], [0.06, 4.03, 16.06], [1.47, 1.7, 17.42], [-0.0, 5.33, 18.66], [1.47, 3.11, 19.93], [-0.0, 0.9, 21.19], [1.47, 4.53, 22.44], [0.0, 2.32, 23.71], [1.47, 0.1, 24.95], [0.0, 3.71, 26.24], [1.47, 9.99, 3.15], [0.0, 6.38, 4.39], [1.47, 8.59, 5.66], [-0.0, 10.81, 6.92], [1.47, 7.18, 8.17], [-0.01, 9.4, 9.43], [1.47, 11.6, 10.67], [-0.0, 8.03, 11.96], [1.51, 10.27, 13.28], [1.47, 7.29, 14.47], [0.04, 9.82, 16.06], [1.47, 7.55, 17.42], [-0.0, 11.18, 18.66], [1.47, 8.96, 19.93], [0.0, 6.74, 21.19], [1.47, 10.38, 22.44], [0.0, 8.16, 23.71], [1.47, 5.95, 24.95], [0.0, 9.56, 26.24], [4.4, 9.99, 3.15], [2.94, 6.38, 4.39], [4.4, 8.59, 5.66], [2.94, 10.81, 6.92], [4.4, 7.17, 8.19], [2.93, 9.39, 9.42], [4.4, 11.56, 10.75], [2.86, 8.03, 11.92], [4.4, 6.66, 14.58], [2.88, 9.88, 16.06], [4.4, 7.6, 17.41], [2.94, 11.18, 18.66], [4.4, 8.96, 19.94], [2.94, 6.74, 21.19], [4.4, 10.38, 22.45], [2.94, 8.16, 23.71], [4.4, 5.95, 24.95], [2.94, 9.56, 26.24], [-1.47, 9.77, 13.56]], "top_of_the_easiest_route_A": [[-2.94, 6.3, 0.2], [-2.94, 9.8, 1.61], [-1.47, 10.99, 26.83], [0.0, 0.46, 0.2], [0.0, 3.95, 1.61], [1.47, 5.14, 26.83], [0.0, 6.3, 0.2], [0.0, 9.8, 1.61], [1.47, 10.99, 26.83], [2.94, 6.3, 0.2], [2.94, 9.8, 1.61], [4.4, 10.99, 26.83], [-1.47, 10.4, 0.21], [-2.94, 7.7, 1.79], [-1.47, 7.28, 27.57], [1.47, 4.55, 0.21], [0.0, 1.85, 1.79], [1.47, 1.44, 27.57], [1.47, 10.4, 0.21], [0.0, 7.7, 1.79], [1.47, 7.28, 27.57], [4.4, 10.4, 0.21], [2.94, 7.7, 1.79], [4.4, 7.28, 27.57], [-1.47, 6.34, 2.82], [-2.93, 8.55, 4.01], [-1.47, 10.77, 5.27], [-2.93, 7.15, 6.51], [-1.44, 9.36, 7.71], [-2.91, 11.61, 9.0], [-1.45, 7.92, 10.24], [-2.95, 10.15, 11.6], [-1.5, 6.61, 12.49], [-2.94, 11.28, 14.46], [-2.95, 7.79, 15.86], [-1.48, 11.25, 17.08], [-2.94, 9.03, 18.27], [-1.48, 6.8, 19.5], [-2.94, 10.43, 20.76], [-1.47, 8.2, 22.03], [-2.94, 5.98, 23.28], [-1.47, 9.61, 24.54], [-2.94, 7.39, 25.82], [1.47, 0.49, 2.83], [-0.0, 2.7, 4.01], [1.48, 4.92, 5.26], [-0.0, 1.28, 6.5], [1.38, 3.5, 7.68], [0.02, 5.75, 8.99], [1.33, 2.04, 10.26], [0.02, 4.36, 11.5], [1.43, 0.75, 12.48], [-0.01, 5.45, 14.44], [-0.01, 1.94, 15.87], [1.46, 5.39, 17.08], [-0.01, 3.18, 18.27], [1.46, 0.95, 19.5], [-0.01, 4.58, 20.77], [1.46, 2.36, 22.03], [-0.0, 0.14, 23.28], [1.46, 3.76, 24.54], [-0.0, 1.54, 25.82], [1.48, 6.34, 2.84], [0.0, 8.55, 4.01], [1.47, 10.77, 5.24], [0.01, 7.15, 6.51], [1.56, 9.36, 7.65], [0.03, 11.59, 8.91], [1.58, 7.86, 10.29], [0.02, 10.11, 11.58], [1.49, 6.57, 12.5], [-0.02, 11.29, 14.45], [-0.02, 7.79, 15.86], [1.46, 11.24, 17.08], [-0.01, 9.03, 18.27], [1.46, 6.8, 19.51], [-0.01, 10.43, 20.76], [1.46, 8.2, 22.03], [-0.0, 5.98, 23.28], [1.46, 9.61, 24.54], [-0.0, 7.39, 25.82], [4.4, 6.33, 2.84], [2.94, 8.54, 4.01], [4.41, 10.77, 5.24], [2.94, 7.12, 6.52], [4.4, 9.39, 7.75], [2.91, 11.6, 8.98], [4.39, 8.2, 10.21], [2.89, 10.23, 11.49], [4.39, 6.66, 12.5], [2.92, 11.3, 14.44], [2.92, 7.79, 15.87], [4.39, 11.24, 17.09], [2.92, 9.03, 18.27], [4.4, 6.8, 19.51], [2.93, 10.43, 20.77], [4.4, 8.2, 22.03], [2.93, 5.98, 23.28], [4.4, 9.61, 24.54], [2.93, 7.39, 25.82], [-1.47, 9.98, 3.16], [-2.93, 6.38, 4.38], [-1.46, 8.6, 5.67], [-2.95, 10.76, 7.0], [-1.46, 7.25, 8.18], [-4.31, 11.58, 10.64], [-2.99, 8.02, 11.81], [-1.49, 10.3, 13.18], [-1.48, 7.28, 14.4], [-2.95, 9.89, 16.04], [-1.48, 7.59, 17.39], [-2.94, 11.2, 18.65], [-1.48, 8.98, 19.92], [-2.94, 6.76, 21.18], [-1.47, 10.38, 22.44], [-2.94, 8.17, 23.7], [-1.47, 5.95, 24.95], [-2.94, 9.56, 26.24], [1.47, 4.14, 3.15], [-0.0, 0.52, 4.4], [1.46, 2.74, 5.66], [-0.0, 4.97, 6.91], [1.44, 1.36, 8.17], [0.02, 3.55, 9.39], [-0.04, 2.21, 11.94], [1.47, 4.44, 13.26], [1.45, 1.36, 14.44], [-0.02, 4.04, 16.04], [1.46, 1.74, 17.4], [-0.01, 5.34, 18.65], [1.46, 3.13, 19.92], [-0.01, 0.91, 21.18], [1.46, 4.54, 22.44], [-0.0, 2.32, 23.7], [1.47, 0.11, 24.95], [-0.0, 3.71, 26.24], [1.47, 9.98, 3.15], [0.0, 6.38, 4.39], [1.49, 8.59, 5.66], [0.04, 10.77, 6.94], [1.48, 7.21, 8.19], [-1.08, 9.87, 9.7], [1.36, 11.59, 10.62], [0.03, 7.99, 11.87], [1.43, 10.3, 13.23], [1.46, 7.18, 14.46], [-0.01, 9.89, 16.04], [1.46, 7.59, 17.4], [-0.01, 11.19, 18.65], [1.46, 8.98, 19.92], [-0.01, 6.76, 21.18], [1.46, 10.38, 22.44], [-0.0, 8.17, 23.7], [1.47, 5.95, 24.95], [-0.0, 9.56, 26.24], [4.41, 9.98, 3.15], [2.94, 6.36, 4.41], [4.41, 8.58, 5.66], [2.95, 10.82, 6.9], [4.4, 7.19, 8.19], [2.88, 9.41, 9.4], [4.4, 11.63, 10.62], [2.93, 8.08, 11.98], [4.38, 10.35, 13.26], [4.39, 7.12, 14.48], [2.93, 9.89, 16.03], [4.39, 7.6, 17.41], [2.93, 11.19, 18.65], [4.4, 8.98, 19.92], [2.93, 6.76, 21.18], [4.4, 10.39, 22.44], [2.93, 8.17, 23.7], [4.4, 5.95, 24.95], [2.94, 9.56, 26.24], [-1.64, 12.07, 10.64]]}, "notes_on_the_results": {"doubts": ["For Cu in place of Ta, with one Ta vacancy, at the boundary: it probably lies lower just beyond the searched zone, so it may not stay at the boundary.", "For Cu in place of Ta, with one Ta vacancy, in the perfect crystal: the final single point at its highest point in any direction is magnetic, which lowers it by 0.07 eV in r²SCAN, and it wasn't relaxed in that state."]}, "run_times": ["search for forms and paths on the learned potential PET-MAD, 2 runs (175 atoms): 1,379 to 8,978 s each on 16 vCPUs (AMD EPYC).", "r²SCAN relaxations of forms, paths and saddles in the DFT code, in which at least one calculation stopped for want of memory, 105 runs: 373 to 1,925 s each on 8 vCPUs (AMD EPYC, AMD EPYC 9755, Intel Xeon, Intel Xeon Platinum 8488C).", "r²SCAN relaxations of forms, paths and saddles in the DFT code, 105 runs (175 atoms): 222 to 11,751 s each on 16 vCPUs (AMD EPYC, AMD EPYC 9755, Intel Xeon, Intel Xeon 6975P-C, Intel Xeon Platinum 8259CL, Intel Xeon Platinum 8375C, Intel Xeon Platinum 8488C).", "search for forms and paths on the learned potential PET-MAD, 22 runs (127 to 175 atoms): 4 to 3,357 s each on 8 vCPUs (AMD EPYC, AMD EPYC 9755, Intel Xeon).", "r²SCAN relaxations of forms, paths and saddles in the DFT code, 13 runs (127 to 175 atoms): 346 to 2,432 s each on 8 vCPUs (AMD EPYC 9755, Intel Xeon).", "r²SCAN single point, with a search for lower electronic states, in the DFT code, 16 runs (127 to 432 atoms): 61 to 547 s each on one H100.", "PBEsol stresses of the perfect crystal, for its lattice, in the DFT code (2 atoms): 7 s on 16 vCPUs (AMD EPYC).", "PBEsol single point, with a search for lower electronic states, in the DFT code, 5 runs (127 to 175 atoms): 39 to 47 s each on one H100.", "RPBE stresses of the perfect crystal, for its lattice, in the DFT code (2 atoms): 10 s on 16 vCPUs (AMD EPYC).", "RPBE single point, with a search for lower electronic states, in the DFT code, 5 runs (127 to 175 atoms): 38 to 71 s each on one H100.", "r²SCAN single point, with a search for lower electronic states, in the DFT code, 3 runs (127 to 176 atoms): 491 to 1,742 s each on 16 vCPUs (AMD EPYC, Intel Xeon, Intel Xeon 6975P-C).", "PBEsol single point, with a search for lower electronic states, in the DFT code, 2 runs (128 to 176 atoms): 308 to 1,180 s each on 16 vCPUs (AMD EPYC, Intel Xeon 6975P-C).", "RPBE single point, with a search for lower electronic states, in the DFT code, 2 runs (128 to 176 atoms): 261 to 1,127 s each on 16 vCPUs (AMD EPYC, Intel Xeon 6975P-C).", "r²SCAN relaxation (127 atoms): 382 s on 8 vCPUs (AMD EPYC 9755).", "r²SCAN relaxation (431 atoms): 37 s on one H100."]}